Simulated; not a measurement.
{"series": "Paramagnetic pairs with Y on a site of Ti in anatase TiO₂, at the charge +1", "what_changes": "its partner (a small v is a vacancy)", "about": "These values are gathered from the members' own records, and the series may have further members that aren't given here. A pair of members is compared in the methods that have both. The methods disagree on it if two put it in opposite orders, each by more than any stated margin, and it's otherwise too close to tell if one is within that margin. Signs are counted likewise. A percentage is null where the mean size is within the margin. Agreement between methods doesn't show that they're right.", "quantities": [{"quantity": "the principal hyperfine coupling of ¹⁷O, for the shell and along the axis where it's largest in HSE06, in MHz", "methods_and_checks": ["These are calculated by DFT in VASP, in HSE06, a dielectric-dependent PBE0, r²SCAN and PBEsol, all at HSE06's static structure, with no spin–orbit coupling. Even in the hybrids, a small isotropic part can be off by tens of per cent or more for that reason, as each record's tests on radicals show. Each cell has one k-point. For the same spin density a coupling goes as 1/S. Against measured couplings, HSE06's median error in size was 7% for nuclei other than transition-metal guests' own, which passed our check, and 39% for those, which missed it: d³ and d⁵ ions were too small, and the d⁷ and d⁸ ions of Co, Ni and Cu too large."], "members": [{"member": "F_O, S = 1/2", "note": "perhaps not the lowest state", "HSE06": -310.0, "DD-PBE0": -294.0, "r²SCAN": -346.0, "PBEsol": -233.0}, {"member": "H_i, S = 1/2", "note": "perhaps not the lowest state", "HSE06": -310.0, "DD-PBE0": -294.0, "r²SCAN": -346.0, "PBEsol": -233.0}, {"member": "N_O, S = 1/2", "HSE06": -138.0, "DD-PBE0": -132.0, "r²SCAN": -148.0, "PBEsol": -119.0}], "agreement": {"margin": 1.0, "all methods": {"on_each_member's_sign": {"agree": 3, "disagree": 0}, "on_each_pair's_order": {"agree": 2, "disagree": 0, "too_close_to_tell": 1}}, "DD-PBE0 against HSE06": {"on_each_member's_sign": {"agree": 3, "disagree": 0}, "on_each_pair's_order": {"agree": 2, "disagree": 0, "too_close_to_tell": 1}, "mean_difference": 12.7, "mean_absolute_difference_as_percent_of_the_mean_size": 5.0, "mean_absolute_difference_in_changes_between_members_as_percent_of_their_mean_size": 5.8}, "r²SCAN against HSE06": {"on_each_member's_sign": {"agree": 3, "disagree": 0}, "on_each_pair's_order": {"agree": 2, "disagree": 0, "too_close_to_tell": 1}, "mean_difference": -27.3, "mean_absolute_difference_as_percent_of_the_mean_size": 10.8, "mean_absolute_difference_in_changes_between_members_as_percent_of_their_mean_size": 15.1}, "PBEsol against HSE06": {"on_each_member's_sign": {"agree": 3, "disagree": 0}, "on_each_pair's_order": {"agree": 2, "disagree": 0, "too_close_to_tell": 1}, "mean_difference": 57.7, "mean_absolute_difference_as_percent_of_the_mean_size": 22.8, "mean_absolute_difference_in_changes_between_members_as_percent_of_their_mean_size": 33.7}}}, {"quantity": "the principal hyperfine coupling of ⁴⁷Ti, for the shell and along the axis where it's largest in HSE06, in MHz", "methods_and_checks": ["These are calculated by DFT in VASP, in HSE06, a dielectric-dependent PBE0, r²SCAN and PBEsol, all at HSE06's static structure, with no spin–orbit coupling. Even in the hybrids, a small isotropic part can be off by tens of per cent or more for that reason, as each record's tests on radicals show. Each cell has one k-point. For the same spin density a coupling goes as 1/S. Against measured couplings, HSE06's median error in size was 7% for nuclei other than transition-metal guests' own, which passed our check, and 39% for those, which missed it: d³ and d⁵ ions were too small, and the d⁷ and d⁸ ions of Co, Ni and Cu too large."], "members": [{"member": "F_O, S = 1/2", "note": "perhaps not the lowest state", "HSE06": 3.0, "DD-PBE0": 2.76, "r²SCAN": 4.27, "PBEsol": 2.54}, {"member": "H_i, S = 1/2", "note": "perhaps not the lowest state", "HSE06": 3.05, "DD-PBE0": 2.81, "r²SCAN": 4.36, "PBEsol": 2.57}, {"member": "N_O, S = 1/2", "HSE06": 4.18, "DD-PBE0": 3.9, "r²SCAN": 6.0, "PBEsol": 3.74}], "agreement": {"margin": 1.0, "all methods": {"on_each_member's_sign": {"agree": 3, "disagree": 0}, "on_each_pair's_order": {"agree": 2, "disagree": 0, "too_close_to_tell": 1}}, "DD-PBE0 against HSE06": {"on_each_member's_sign": {"agree": 3, "disagree": 0}, "on_each_pair's_order": {"agree": 2, "disagree": 0, "too_close_to_tell": 1}, "mean_difference": -0.253, "mean_absolute_difference_as_percent_of_the_mean_size": 7.4, "mean_absolute_difference_in_changes_between_members_as_percent_of_their_mean_size": null}, "r²SCAN against HSE06": {"on_each_member's_sign": {"agree": 3, "disagree": 0}, "on_each_pair's_order": {"agree": 2, "disagree": 0, "too_close_to_tell": 1}, "mean_difference": 1.47, "mean_absolute_difference_as_percent_of_the_mean_size": 43.0, "mean_absolute_difference_in_changes_between_members_as_percent_of_their_mean_size": null}, "PBEsol against HSE06": {"on_each_member's_sign": {"agree": 3, "disagree": 0}, "on_each_pair's_order": {"agree": 2, "disagree": 0, "too_close_to_tell": 1}, "mean_difference": -0.46, "mean_absolute_difference_as_percent_of_the_mean_size": 13.5, "mean_absolute_difference_in_changes_between_members_as_percent_of_their_mean_size": null}}}]}